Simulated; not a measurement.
{"formula": "BaSr2Au4", "space_group": "Immm", "property": "Bader charges", "method": {"name": "r²SCAN, with Bader's analysis of the density", "program": "our DFT code", "known_error": "In our tests on over 100 crystals, our DFT code's and VASP's mean charges of an element differed by 0.01 e in the median, and by about 0.3 e at most, in perchlorates, where our DFT code's match a calculation with all the electrons."}, "notes": ["Sites are numbered by element in the order of the structure's list, and are given only where an element's atoms differ by 0.05 e or more.", "A Bader charge is not an oxidation state: in a salt it's usually smaller, and in an alloy it also counts how the atoms share the space.", "Our own script averages the atoms' charges, and gives any maximum of the density on a bond between two like atoms of a non-metal or metalloid to those atoms.", "Electrons between the atoms, as in an electride, count as an atom's unless the density has a maximum there.", "The values leave out spin–orbit coupling."], "values": {"mean_charges_e": {"Ba": 1.37, "Sr": 1.38, "Au": -1.03}, "charges_of_unlike_sites_e": {"Au1": -0.86, "Au2": -1.2}, "mean_basin_volumes_Å3": {"Ba": 27.2, "Sr": 20.6, "Au": 33.9}}, "structure": {"cell": {"a": 4.285, "b": 4.648, "c": 20.488}, "sites": [["Ba", "2a", 0, 0, 0], ["Sr", "4j", 0.5, 0, 0.3147], ["Au", "4i", 0, 0, 0.4308], ["Au", "4j", 0.5, 0, 0.1536]], "relaxed_in": "r²SCAN", "starting_structure": "a guess, made by putting other elements into another crystal's structure, and relaxing or resizing it with learned potentials"}, "ground_state": {"method": "r²SCAN", "program": "our DFT code", "energy_above_hull_meV_per_atom": 0, "magnetic_order": "none"}, "run_times": {"this_property": ["Our DFT code, r²SCAN single point with Bader charges (7 atoms, 432 k-points): 26 s on 4 vCPUs (AMD EPYC)."]}}